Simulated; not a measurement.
{"material": "F-43m BP(110) on C2/m BaBiO₃(111)", "family": "junctions of semiconductors and insulators", "design": {"substrate": "BaBiO3", "film": "BP", "fit": 1}, "method": "One abrupt interface between two stoichiometric slabs in vacuum, at 0 K, with the film strained to the substrate. Indices are on the axes of each space group's standard setting. Each crystal was relaxed beforehand in r²SCAN+rVV10 in VASP. The learned potential PET-MAD ranked its faces and endings, and with D3 chose the arrangement, and but for magnetic metals and some other magnets set the film's thinning and inner displacements and each slab's far face, which DFT holds as they are. r²SCAN+rVV10 in our DFT code (PAW, 480 eV, dipole correction) relaxed up to 6 Å on each side of the interface, and the same atoms of each slab alone, for up to three pairs of endings. The values are those of the pair with the highest work of separation less the cost of its two cuts, which is the potential's less what the bare slabs gain in DFT. Band edges are those of the unstrained bulk crystals in HSE06, plus any spin–orbit shift from r²SCAN in VASP, lined up by the atoms' potentials in each slab's middle, and followed to the interface along any field there.", "check_against_measurements": {"summary": "The valence offsets were compared with published measurements on 103 pairs, whatever face was measured, and the conduction offsets on 40, many of them derived from measured gaps. They were 0.91 and 0.93 eV off (root mean square). Half of the valence offsets were within 0.38 eV, but 19 missed by over 1 eV, and the worst by 3.9 eV. Sorted afterwards, those with a face that is said to be made neutral by a partly filled plane, or with a warning of a field, did no better than predicting no change, and those with a gap of over 6 eV were about 1.2 eV off. The work and the dipole are unchecked. About a fifth of the library was added after this comparison: most of its magnets, ordered alloys and semimetals, every crystal of over 24 atoms, and those with Pr, Nd or a noble gas.", "properties": {"valence offset": {"bar": "missed, with a mean error in a change of 0.92 eV, against a bar of 0.35 and 1.76 for predicting no change", "least_change_taken_as_resolved": "0.95 eV"}, "conduction offset": {"bar": "missed, with a mean error in a change of 0.70 eV, against a bar of 0.35 and 1.42 for predicting no change", "least_change_taken_as_resolved": "0.95 eV"}}}, "known_limit": "Our DFT code often warns that a k-mesh, which is shifted off Γ, lacks the crystal's symmetry. For 107 bulk crystals with that warning, the HSE06 gaps were within 0.1 eV of VASP's. Its effect on the slabs is untested.", "warnings": ["Spin–orbit coupling may close or invert BaBiO₃'s gap, which these edges don't allow for, so they may be out by a few tenths of an eV.", "Nothing tests how far the two crystals would react in time, or whether this interface could be grown. Other faces, endings or oxygen contents can give very different values."], "caution": "Some of these results are doubtful; see the notes after them.", "substrate": {"formula": "BaBiO3", "space_group": "C2/m", "lattice_lengths_A": [10.615, 6.133, 6.196], "face": "(111)", "cells_in_the_ending": 1, "outer_planes_before_relaxing": "O₂, Ba₂Bi₂O at 1.3 Å, O at 1.6 Å, O₂ at 2.7 Å", "on_the_relaxed_bare_face": "each element's outermost atom lies at a depth of 0.0 Å for O, 0.9 Å for Bi and 1.0 Å for Ba", "hse06_gap_eV": 0.59, "r2scan_rvv10_gap_without_spin_orbit_coupling_eV": 0.24, "spin_orbit_coupling_included": true, "bare_ionisation_energy_eV": 5.14, "bare_electron_affinity_eV": 4.55}, "film": {"formula": "BP", "space_group": "F-43m", "lattice_lengths_A": [4.527, 4.527, 4.527], "face": "(110)", "cells_in_the_ending": 1, "outer_planes_before_relaxing": "BP, BP at 1.6 Å", "on_the_relaxed_bare_face": "each element's outermost atom lies at a depth of 0.0 Å for P and 0.5 Å for B", "note": "The lattice lengths are the unstrained crystal's, and the bare levels the strained film's.", "hse06_gap_eV": 1.95, "r2scan_rvv10_gap_without_spin_orbit_coupling_eV": 1.38, "spin_orbit_coupling_included": false, "bare_ionisation_energy_eV": 5.75, "bare_electron_affinity_eV": 3.8}, "fit": "4 cells of BP(110) on 1 of BaBiO₃(111), with [1-10] along [1-10], in 53.4 Å² and 192 atoms; the film is strained by −3.6% and −4.3% in the plane and +1.5% along its normal", "values": {"valence_offset_eV": 0.11, "conduction_offset_eV": 1.47, "work_of_separation_J_per_m2": 1.89, "shortest_distance_across_A": 1.34, "interface_dipole_eV": 0.71, "alignment": "between types I and II, as the two valence edges are nearly level"}, "standard_errors": {}, "definitions": {"valence_offset_eV": "The film's valence edge less the substrate's.", "conduction_offset_eV": "The film's conduction edge less the substrate's.", "work_of_separation_J_per_m2": "The energy to part the interface into two relaxed slabs, with the film still strained.", "shortest_distance_across_A": "The shortest distance between an atom of the substrate and one of the film.", "interface_dipole_eV": "How far joining raises the film's levels against the substrate's, from where a common vacuum level puts them."}, "search": ["the learned potential PET-MAD, with D3's dispersion, relaxed 32 placings of 2 pairs of endings, and has a work of separation of 2.03 J/m² for this one", "BaBiO₃ ends, before relaxing and in one cell of its face, in O₂, Ba₂Bi₂O at 1.3 Å, O at 1.6 Å, O₂ at 2.7 Å", "BP ends, before relaxing and in one cell of its face, in BP, BP at 1.6 Å"], "other_endings": ["in the same DFT with BaBiO₃ ending in O, O at 0.5 Å, Ba₂Bi₂O at 1.8 Å, O at 2.1 Å (the cut goes through a plane of O₂, and leaves it partly filled, with O), which ranks 0.15 J/m² behind: valence offset −0.07 eV, conduction offset +1.29 eV, dipole +0.50 eV and work of separation 1.80 J/m², with a bare ionisation energy of 5.18 eV for BaBiO₃ and B–O nearest across (its joined cell's furthest atom, of O, moved 0.74 Å; less sure, for next to no gap in the joined cell and states deep in a bare slab's gap)"], "bonding": "shortest distance across 1.34 Å (B–O, the film's atom first); contacts within 1.17 times their covalent radii and 0.7 Å of both atoms' shortest: B–O 3.7 per nm² at 1.34–1.36 Å, P–Ba 7.5 per nm² at 3.30–3.33 Å", "structure": {"cell_A": [[6.13, 0.0, 0.0], [0.037, 8.718, 0.0], [0.0, 0.0, 60.48]], "symbols": "O O O Ba Bi Bi Ba O O O O O O Ba Bi Bi Ba O O O O O O Ba Bi Bi Ba O O O O O O Ba Bi Bi Ba O O O O O O Ba Bi Bi Ba O O O O O O Ba Bi Bi Ba O O O O O O Ba Bi Bi Ba O O O O O O Ba Bi Bi Ba O O O B P B P B P B P B P B P B P B P B P B P B P B P B P B P B P B P B P B P B P B P B P B P B P B P B P B P B P B P B P B P B P B P B P B P B P B P B P B P B P B P B P B P B P B P B P B P B P B P B P B P B P B P B P B P B P B P", "substrate_atoms": 80, "positions_from_the_learned_potential_A": [[5.2, 4.21, 6.99], [1.38, 8.54, 6.94], [3.27, 1.9, 8.02], [0.08, 2.0, 7.89], [3.34, 4.17, 7.82], [3.01, 8.54, 8.13], [0.17, 6.3, 7.98], [3.08, 6.43, 8.19], [4.96, 8.49, 8.92], [1.15, 3.94, 9.39], [1.97, 8.65, 9.91], [4.2, 4.19, 9.81], [0.09, 6.28, 10.82], [2.96, 6.27, 11.04], [6.06, 8.53, 11.03], [6.03, 4.18, 11.01], [2.96, 2.1, 11.05], [5.8, 2.1, 11.25], [1.62, 4.17, 12.25], [4.23, 8.23, 12.4], [4.78, 4.51, 12.72], [1.26, 8.57, 12.86], [3.2, 1.94, 13.84], [6.01, 2.0, 14.07], [2.97, 4.2, 14.1], [2.99, 8.56, 14.1], [6.06, 6.41, 14.12], [2.75, 6.47, 14.35], [4.72, 8.56, 15.33], [1.16, 3.9, 15.47], [1.72, 0.18, 15.8], [4.33, 4.24, 15.94], [0.17, 6.33, 16.92], [2.99, 6.39, 17.15], [6.08, 8.59, 17.17], [6.06, 4.24, 17.17], [3.0, 2.08, 17.2], [5.82, 2.14, 17.43], [1.66, 4.23, 18.41], [4.27, 8.29, 18.55], [4.83, 4.57, 18.88], [1.31, 8.63, 19.02], [3.24, 2.0, 19.99], [6.06, 2.06, 20.23], [3.02, 4.27, 20.25], [3.04, 8.62, 20.25], [6.11, 6.47, 20.28], [2.79, 6.53, 20.51], [4.77, 8.62, 21.49], [1.21, 3.96, 21.63], [1.77, 0.24, 21.95], [4.37, 4.3, 22.09], [0.22, 6.39, 23.07], [3.03, 6.45, 23.3], [6.12, 8.66, 23.33], [6.1, 4.3, 23.33], [3.04, 2.15, 23.36], [5.86, 2.2, 23.59], [1.71, 4.29, 24.56], [4.31, 8.35, 24.71], [4.87, 4.63, 25.03], [1.35, 8.69, 25.17], [3.27, 2.01, 26.3], [0.03, 2.18, 26.43], [3.1, 4.34, 26.39], [3.06, 8.65, 26.39], [6.13, 6.54, 26.43], [2.82, 6.56, 26.51], [4.68, 8.48, 27.84], [1.44, 4.09, 27.95], [1.61, 0.21, 28.06], [4.55, 4.52, 28.11], [0.33, 6.52, 29.04], [3.02, 6.49, 29.29], [6.11, 0.04, 29.47], [6.14, 4.39, 29.5], [3.11, 2.16, 29.26], [5.77, 2.13, 29.04], [2.97, 4.39, 30.9], [3.1, 0.03, 30.88], [1.53, 5.52, 53.03], [3.06, 4.58, 53.54], [3.04, 3.62, 51.75], [1.52, 6.87, 51.71], [1.52, 5.8, 50.08], [3.05, 4.68, 50.1], [3.04, 3.62, 48.47], [1.53, 6.86, 48.47], [1.52, 5.8, 46.85], [3.05, 4.68, 46.84], [3.04, 3.62, 45.22], [1.53, 6.86, 45.22], [1.52, 5.8, 43.6], [3.05, 4.68, 43.6], [3.04, 3.62, 41.97], [1.53, 6.86, 41.97], [1.52, 5.8, 40.35], [3.05, 4.68, 40.35], [3.04, 3.62, 38.73], [1.53, 6.86, 38.73], [1.52, 5.81, 37.11], [3.05, 4.68, 37.1], [3.04, 3.63, 35.47], [1.53, 6.86, 35.49], [1.54, 5.81, 33.86], [3.05, 4.67, 33.82], [2.99, 3.68, 32.05], [1.55, 6.83, 32.21], [1.51, 1.16, 53.03], [3.04, 0.22, 53.54], [3.06, 7.98, 51.75], [1.51, 2.51, 51.71], [1.5, 1.44, 50.08], [3.03, 0.32, 50.1], [3.06, 7.98, 48.47], [1.51, 2.51, 48.47], [1.5, 1.44, 46.85], [3.03, 0.33, 46.84], [3.06, 7.98, 45.22], [1.51, 2.51, 45.22], [1.5, 1.44, 43.6], [3.03, 0.33, 43.6], [3.06, 7.98, 41.97], [1.51, 2.51, 41.97], [1.5, 1.44, 40.35], [3.03, 0.33, 40.35], [3.06, 7.98, 38.73], [1.51, 2.51, 38.73], [1.5, 1.45, 37.11], [3.03, 0.32, 37.1], [3.06, 7.99, 35.47], [1.52, 2.5, 35.48], [1.51, 1.44, 33.85], [3.03, 0.31, 33.82], [3.12, 8.05, 32.04], [1.48, 2.4, 32.16], [4.59, 5.52, 53.03], [6.12, 4.58, 53.54], [6.1, 3.62, 51.75], [4.59, 6.87, 51.71], [4.58, 5.8, 50.08], [6.11, 4.68, 50.1], [6.11, 3.62, 48.47], [4.59, 6.86, 48.47], [4.58, 5.8, 46.85], [6.11, 4.68, 46.84], [6.11, 3.62, 45.22], [4.59, 6.86, 45.22], [4.58, 5.8, 43.6], [6.11, 4.68, 43.6], [6.11, 3.62, 41.97], [4.59, 6.86, 41.97], [4.58, 5.8, 40.35], [6.11, 4.68, 40.35], [6.11, 3.62, 38.73], [4.59, 6.86, 38.73], [4.58, 5.81, 37.11], [6.11, 4.69, 37.11], [6.11, 3.62, 35.5], [4.59, 6.86, 35.48], [4.57, 5.8, 33.85], [6.12, 4.71, 33.89], [6.1, 3.4, 32.52], [4.62, 6.76, 32.17], [4.57, 1.16, 53.03], [6.1, 0.22, 53.54], [6.12, 7.98, 51.75], [4.57, 2.51, 51.71], [4.56, 1.44, 50.08], [6.09, 0.32, 50.1], [6.13, 7.98, 48.47], [4.57, 2.51, 48.47], [4.57, 1.44, 46.85], [6.1, 0.33, 46.84], [6.13, 7.98, 45.22], [4.57, 2.51, 45.22], [4.57, 1.44, 43.6], [6.1, 0.33, 43.6], [6.13, 7.98, 41.97], [4.57, 2.51, 41.97], [4.57, 1.44, 40.35], [6.1, 0.33, 40.35], [6.13, 7.98, 38.73], [4.57, 2.51, 38.73], [4.57, 1.45, 37.11], [6.1, 0.33, 37.11], [6.12, 7.98, 35.5], [4.57, 2.51, 35.49], [4.55, 1.45, 33.86], [6.09, 0.35, 33.89], [6.13, 7.77, 32.53], [4.55, 2.46, 32.22]], "relaxed_positions_A": [[5.2, 4.21, 6.99], [1.38, 8.54, 6.94], [3.27, 1.9, 8.02], [0.08, 2.0, 7.89], [3.34, 4.17, 7.82], [3.01, 8.54, 8.13], [0.17, 6.3, 7.98], [3.08, 6.43, 8.19], [4.96, 8.49, 8.92], [1.15, 3.94, 9.39], [1.97, 8.65, 9.91], [4.2, 4.19, 9.81], [0.09, 6.28, 10.82], [2.96, 6.27, 11.04], [6.06, 8.53, 11.03], [6.03, 4.18, 11.01], [2.96, 2.1, 11.05], [5.8, 2.1, 11.25], [1.62, 4.17, 12.25], [4.23, 8.23, 12.4], [4.78, 4.51, 12.72], [1.26, 8.57, 12.86], [3.2, 1.94, 13.84], [6.01, 2.0, 14.07], [2.97, 4.2, 14.1], [2.99, 8.56, 14.1], [6.06, 6.41, 14.12], [2.75, 6.47, 14.35], [4.72, 8.56, 15.33], [1.16, 3.9, 15.47], [1.72, 0.18, 15.8], [4.33, 4.24, 15.94], [0.17, 6.33, 16.92], [2.99, 6.39, 17.15], [6.08, 8.59, 17.17], [6.06, 4.24, 17.17], [3.0, 2.08, 17.2], [5.82, 2.14, 17.43], [1.66, 4.23, 18.41], [4.27, 8.29, 18.55], [4.83, 4.57, 18.88], [1.31, 8.63, 19.02], [3.24, 2.0, 19.99], [6.06, 2.06, 20.23], [3.02, 4.27, 20.25], [3.04, 8.62, 20.25], [6.11, 6.47, 20.28], [2.79, 6.53, 20.51], [4.77, 8.62, 21.49], [1.21, 3.96, 21.63], [1.77, 0.24, 21.95], [4.37, 4.3, 22.09], [0.22, 6.39, 23.07], [3.03, 6.45, 23.3], [6.12, 8.66, 23.33], [6.1, 4.3, 23.33], [3.04, 2.15, 23.36], [5.86, 2.2, 23.59], [1.71, 4.29, 24.56], [4.31, 8.35, 24.71], [4.87, 4.63, 25.03], [1.35, 8.69, 25.17], [3.28, 2.0, 26.29], [0.03, 2.16, 26.44], [3.1, 4.34, 26.4], [3.06, 8.64, 26.39], [6.14, 6.52, 26.44], [2.83, 6.55, 26.51], [4.68, 8.47, 27.82], [1.43, 4.08, 27.93], [1.62, 0.2, 28.06], [4.53, 4.51, 28.13], [0.33, 6.5, 29.02], [3.02, 6.5, 29.3], [6.1, 0.01, 29.46], [6.15, 4.37, 29.49], [3.11, 2.15, 29.27], [5.76, 2.1, 29.02], [2.93, 4.38, 30.93], [3.17, 0.02, 30.89], [1.54, 5.53, 53.08], [3.07, 4.58, 53.6], [3.05, 3.63, 51.81], [1.53, 6.87, 51.77], [1.53, 5.81, 50.13], [3.06, 4.68, 50.16], [3.05, 3.63, 48.53], [1.54, 6.87, 48.53], [1.53, 5.81, 46.9], [3.06, 4.69, 46.9], [3.05, 3.63, 45.28], [1.54, 6.87, 45.28], [1.53, 5.81, 43.66], [3.06, 4.69, 43.65], [3.05, 3.63, 42.03], [1.54, 6.87, 42.03], [1.53, 5.81, 40.41], [3.06, 4.69, 40.41], [3.05, 3.63, 38.78], [1.54, 6.87, 38.78], [1.53, 5.81, 37.16], [3.06, 4.69, 37.16], [3.05, 3.64, 35.52], [1.54, 6.87, 35.55], [1.56, 5.83, 33.91], [3.07, 4.67, 33.86], [2.94, 3.71, 32.08], [1.56, 6.83, 32.23], [1.52, 1.17, 53.08], [3.05, 0.22, 53.6], [3.07, 7.99, 51.81], [1.51, 2.51, 51.77], [1.51, 1.45, 50.13], [3.04, 0.33, 50.16], [3.07, 7.99, 48.53], [1.52, 2.51, 48.53], [1.51, 1.45, 46.9], [3.04, 0.33, 46.9], [3.07, 7.99, 45.28], [1.52, 2.51, 45.28], [1.51, 1.45, 43.66], [3.04, 0.33, 43.65], [3.07, 7.99, 42.03], [1.52, 2.51, 42.03], [1.51, 1.45, 40.41], [3.04, 0.33, 40.41], [3.07, 7.99, 38.78], [1.52, 2.51, 38.78], [1.51, 1.45, 37.16], [3.04, 0.33, 37.15], [3.07, 7.99, 35.51], [1.52, 2.51, 35.53], [1.51, 1.45, 33.9], [3.03, 0.3, 33.86], [3.2, 8.06, 32.06], [1.45, 2.33, 32.15], [4.6, 5.53, 53.08], [6.13, 4.58, 53.6], [6.11, 3.63, 51.81], [4.6, 6.87, 51.77], [4.59, 5.81, 50.13], [6.12, 4.68, 50.16], [6.12, 3.63, 48.53], [4.6, 6.87, 48.53], [4.59, 5.81, 46.9], [6.12, 4.69, 46.9], [6.12, 3.63, 45.28], [4.6, 6.87, 45.28], [4.59, 5.81, 43.66], [6.12, 4.69, 43.65], [6.12, 3.63, 42.03], [4.6, 6.87, 42.03], [4.59, 5.81, 40.41], [6.12, 4.69, 40.41], [6.12, 3.63, 38.78], [4.6, 6.87, 38.78], [4.59, 5.81, 37.16], [6.12, 4.7, 37.17], [6.12, 3.63, 35.56], [4.59, 6.87, 35.53], [4.59, 5.82, 33.9], [6.14, 4.72, 33.96], [6.1, 3.41, 32.62], [4.66, 6.73, 32.17], [4.58, 1.17, 53.08], [6.11, 0.22, 53.6], [6.13, 7.99, 51.81], [4.58, 2.51, 51.77], [4.57, 1.45, 50.13], [6.1, 0.33, 50.16], [6.14, 7.99, 48.53], [4.58, 2.51, 48.53], [4.58, 1.45, 46.9], [6.1, 0.33, 46.9], [6.14, 7.99, 45.28], [4.58, 2.51, 45.28], [4.58, 1.45, 43.66], [6.1, 0.33, 43.65], [6.14, 7.99, 42.03], [4.58, 2.51, 42.03], [4.58, 1.45, 40.41], [6.1, 0.33, 40.41], [6.14, 7.99, 38.78], [4.58, 2.51, 38.78], [4.57, 1.45, 37.16], [6.11, 0.34, 37.17], [6.13, 7.98, 35.57], [4.57, 2.52, 35.54], [4.55, 1.46, 33.91], [6.09, 0.35, 33.97], [6.16, 7.76, 32.62], [4.6, 2.41, 32.2]], "largest_force_eV_per_A": 0.071}, "notes_on_the_results": {"warnings": ["Alone, the slab of BP has states deep in its gap, as a face that isn't fully reconstructed does. Its bare levels, the dipole and the work may therefore be far from a real surface's, and so may the line-up where the crystals hardly bond.", "The joined cell has next to no gap in r²SCAN, so the offsets depend on how the states there are filled.", "The crystals have begun to react or mix, and the values include that. These atoms have lost at least half of their shortest bonds to their own crystal, and are bonded to the other: 2 O of BaBiO₃ (from Bi to B)."]}, "run_times": ["structure search with the learned potential PET-MAD and D3 (192 atoms): 538 s on 16 vCPUs (AMD EPYC).", "r²SCAN+rVV10 potentials and edges of a bulk crystal in our DFT code, 2 runs (2 to 10 atoms): 6 s each on 16 vCPUs (Intel Xeon).", "HSE06 band edges of a bulk crystal in our DFT code, 2 runs (2 to 10 atoms): 7 to 16 s each on 16 vCPUs (AMD EPYC, Intel Xeon).", "r²SCAN+rVV10 relaxation of a slab in our DFT code, 5 runs (80 to 192 atoms): 45 to 1,851 s each on 16 vCPUs (AMD EPYC, Intel Xeon).", "r²SCAN+rVV10 single point of a slab in our DFT code, 5 runs (80 to 192 atoms): 48 to 601 s each on 16 vCPUs (AMD EPYC, Intel Xeon)."]}